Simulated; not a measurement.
{"formula": "Au2B2SeS3", "space_group": "C2", "property": "surface energy and band edges", "of": {"face": "(3 1 0)", "terminations": ["half a plane of Au, with Se at 0.21 Å beneath it as cut", "half a plane of Au, with S at 0.18 Å beneath it as cut"]}, "method": {"name": "r²SCAN on a slab", "program": "dft"}, "notes": ["The cut leaves half of one plane on each side, and a face that ends in a whole plane can have very different values.", "The cut breaks 4.9 Au–S (2.42 to 2.81 Å), 3.9 B–S (1.93 to 1.99 Å), 1.9 B–Se (2.12 Å) and 1.0 Au–Se (2.59 Å) bonds per nm², besides 1.0 Au–Au (2.96 Å) contacts, for the two new faces together.", "The slab's two sides differ, so its energy and stress are their means, and any pair of numbers is in the order of the terminations.", "The slab is bare and stoichiometric. A learned potential (PET-OMat) chose its cut.", "The values leave out spin–orbit coupling.", "The remaining notes are on the crystal's structure and ground state.", "The gap in r²SCAN is typically 20 to 30% too narrow, by our tests.", "With spin–orbit coupling a gap in r²SCAN is usually too narrow, so it needn't be nearer the real one than the gap without."], "caution": "Some of these results are doubtful; see the notes after them.", "values": {"mean_surface_energy_J_per_m2": null, "ionisation_energy_eV": null, "electron_affinity_eV": null}, "structure": {"cell": {"a": 10.581, "b": 5.369, "c": 5.576, "beta": 122.32}, "sites": [["Au", "4c", 0.1214, 0, 0.8038], ["B", "4c", 0.1324, 0.5211, 0.3888], ["Se", "2a", 0, 0.7155, 0], ["S", "2b", 0, 0.3689, 0.5], ["S", "4c", 0.2295, 0.2528, 0.3184]], "relaxed_in": "r²SCAN", "starting_structure": "a guess, made by putting other elements into a known structure and scaling its cell", "slab": {"atoms": 96, "thickness_A": 15.6, "surface_cell": {"a": 9.61, "b": 11.15, "gamma": 106.6}}}, "ground_state": {"method": "r²SCAN", "program": "dft", "energy_above_hull_meV_per_atom": 252, "magnetic_order": "none"}, "notes_on_the_results": {"notes": ["As cut, the slab has an electric field inside, from a polar cut or from charge that passes between its sides, and it wasn't relaxed. Another termination of this face needn't have one. Such a field tilts a slab's levels, and makes its energy depend on its thickness. So its figures are unreliable, and none is given as a value.", "The remaining notes are on the crystal's structure and ground state.", "The crystal's relaxation moved far from the starting structure.", "Started from a learned potential's guess instead, DFT relaxes the crystal into another form, with space group C2 and 16.65 Å³ per atom, which is 5 meV per atom lower, and which the energy above the hull doesn't count."], "on_the_method": {"known_error": "None applies, since it gives no value."}}, "run_times": {"this_property": ["The learned potential PET-OMat, first guess at the structure, which DFT may not use (8 atoms): 13 s on 4 vCPUs (AMD EPYC).", "The learned potential PET-OMat, screening and relaxations of candidate slabs, 5 runs (at most 128 atoms): from 91 s (1 face) to 4.8 min (14 faces) on 16 vCPUs, summing to 14 min.", "r²SCAN single point, 18 runs: from 27 s (16 atoms, 156 k-points) to 7.6 min (96 atoms, 30 k-points, cell with vacuum) on 16 vCPUs (Intel Xeon), summing to 40 min.", "r²SCAN single point, 7 runs: from 17 s (8 atoms, 112 k-points) to 49 s (24 atoms, 16 k-points, cell with vacuum) on 4 vCPUs (Intel Xeon), summing to 3.4 min.", "r²SCAN relaxation in a fixed cell, 5 runs (cell with vacuum): from 19 s (24 atoms, 9 k-points, 7 steps) to 6.2 min (96 atoms, 10 k-points, 12 steps) on 16 vCPUs (Intel Xeon), summing to 11 min.", "r²SCAN single point with band energies, 2 runs (cell with vacuum): 2.9 min (80 atoms, 8 k-points, bands at 22 k-points) and 5.0 min (96 atoms, 12 k-points, bands at 13 k-points) on 16 vCPUs (Intel Xeon).", "r²SCAN single point with band energies, 2 runs (8 atoms, bands at 1 k-point): 11 s (75 k-points) and 13 s (60 k-points) on 4 vCPUs (Intel Xeon).", "HSE06 single point with band energies (8 atoms, 75 k-points, bands at 4 k-points): 21 s on 16 vCPUs (Intel Xeon).", "Together these used 20 vCPU-hours.", "These runs were for 7 cuts of its faces together."]}}